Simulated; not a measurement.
{"formula": "Rb5AtCl4", "space_group": "C2/m", "property": "orbital make-up of the electronic states", "method": {"name": "r²SCAN+rVV10, with Löwdin's projections of the states", "program": "our DFT code", "known_error": "In our tests on 61 crystals, our DFT code and VASP agreed within 0.05 eV on a centre and 1 point on a share nine times in ten, but another choice of orbitals often changes a share by 10 to 60% of itself, and typically moves a centre by 0.1 eV, or by 0.3 for an early metal's d and 0.7 for a metal's p."}, "notes": ["Our DFT code projects the states on free atoms' orbitals, made orthogonal by Löwdin's method, and our own script averages over energy, so counts and shares are approximate.", "A shell's centre is the mean energy of the middle 80% of its filled states, over all its element's atoms, and its marks are the means around their 10% and 90% points. Its count includes its share of the bonds, so a formally empty shell has one too.", "Energies are from the valence-band top, and states are counted down to −17 eV. A shell may have gaps between its marks, so its centre is a mean and needn't be a level. Weight in a distant band can pull a mark far out, and the centre too.", "The shares of the highest filled and the lowest empty state are means over any states that are degenerate with them. Those within 0.3 eV can differ, since a flatter band nearby can outweigh that state.", "These states are calculated without spin–orbit coupling, which would split At 6p and Rb 4p.", "The remaining notes are on the crystal's structure and ground state.", "Nearly all the compounds of At from which the hull is built are copies of like elements' compounds, so a missing competing phase is likelier than usual.", "Spin–orbit coupling, left out unless a result names it, is strong in At. In our r²SCAN tests it raised four astatides' formation energies by 0.2 eV per At atom, lowered KAtF₄'s by as much, and narrowed the astatides' gaps by up to 0.9 eV.", "The gap in r²SCAN+rVV10 is typically 20 to 30% too narrow, by our tests.", "With spin–orbit coupling a gap in r²SCAN+rVV10 is usually too narrow, so it needn't be nearer the real one than the gap without."], "caution": "Some of these results are doubtful; see the notes after them.", "values": {"filled_shells": {"Rb 4p": {"electrons_per_atom": 6.0, "centre_eV": -9.75, "lower_mark_eV": -9.9, "upper_mark_eV": -9.7}, "At 6p": {"electrons_per_atom": 5.7, "centre_eV": -0.57, "lower_mark_eV": -1.0, "upper_mark_eV": -0.2}, "Cl 3p": {"electrons_per_atom": 5.8, "centre_eV": -1.8, "lower_mark_eV": -2.1, "upper_mark_eV": -1.6}}, "shares_within_0.3_eV_of_the_valence_band_top_percent": {"At 6p": 97, "Cl 3p": 1, "the rest": 2}, "shares_within_0.3_eV_of_the_conduction_band_bottom_percent": {"Cl 3p": 1, "At 6p": 1, "the rest": 98}, "shares_of_the_highest_filled_state_percent": {"At 6p": 98, "Cl 3p": 1, "the rest": 1}, "shares_of_the_lowest_empty_state_percent": {"the rest": 100}}, "structure": {"cell": {"a": 15.712, "b": 4.763, "c": 11.67, "beta": 119.31}, "sites": [["Rb", "2a", 0, 0, 0], ["Rb", "4i", 0.2064, 0, 0.8215], ["Rb", "4i", 0.3841, 0, 0.6135], ["At", "2c", 0, 0, 0.5], ["Cl", "4i", 0.2051, 0, 0.2886], ["Cl", "4i", 0.4066, 0, 0.1017]], "relaxed_in": "r²SCAN+rVV10", "starting_structure": "a guess, made by putting other elements into another crystal's structure, with its cell estimated from like compounds, by learned potentials and a fit to DFT's volumes"}, "ground_state": {"method": "r²SCAN+rVV10", "program": "our DFT code", "energy_above_hull_meV_per_atom": 25, "magnetic_order": "none"}, "notes_on_the_results": {"notes": ["The highest energy at which Rb 4p holds most of the states is −9.60 eV, and the next band begins 7.30 eV above that.", "The rest of the states lies in shells that aren't named, such as most elements' outer s, or in no orbital, as between the atoms. At the conduction-band bottom it is so large that the named shells are a poor description. Most metals' empty p shells aren't projected on, so their neighbours' counts and shares take in part of that weight."]}, "run_times": {"this_property": ["Our DFT code, r²SCAN+rVV10 single point with density of states (10 atoms, 6×6×6 k-mesh, 13×13×13 k-mesh for the density of states): 1.8 min on 16 vCPUs (Intel Xeon)."]}}